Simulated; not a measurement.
{"reaction": "SiH3N(CH3)2 + Al(C2H5)3 → SiH2(CH2CH3)(N(CH3)2) + AlH(C2H5)2", "what": "Exchange of ligands in the gas: H on Si changes places with C2H5 on the Al of Al(C2H5)3.", "about": "One reaction of two uncharged molecules in the gas. The first is a precursor for atomic layer or chemical vapour deposition, a fragment of one or the product of its earlier exchanges, and the other a co-reactant, etchant, by-product or radical that it may meet. Such reactions run where doses overlap, and are only analogues of those on a surface. The reaction was listed by rule, so the same pair may react faster in another way, and its molecules may never have been made. Each is taken as a monomer, though some, such as BH3 and many of Al's, dimerise. Formulas show which atoms are joined, and no multiple bonds.", "method": {"program": "PySCF 2.15.1, in Gaussian basis sets with density fitting. Elements beyond Kr have scalar-relativistic core potentials, and lighter ones no relativity.", "search": "The learned potential OrbMol-v2 searched each molecule's shapes, conformers and spins. It sought the path from random guesses with the bonds half made, and by drawing the free molecules together, and followed each saddle down on both sides. Isomers of one complex are taken to interconvert freely.", "structures": "The lowest few forms of each molecule and the lowest path's saddles were relaxed in ωB97X-D3(BJ), in def2-TZVP with def2-SVP on C and H. So were that path's intermediates, and the reactants' complex and the deepest one where the potential binds them by over 34 kJ/mol, in one whole spin. That functional also gave the harmonic vibrations (by finite differences), the dipoles, the Mayer bond orders and the Hirshfeld charges, whose free atoms are spherical, spin-restricted Hartree–Fock ones.", "energies": "Single points on those structures in def2-TZVPD, with no counterpoise correction. ωB97M-V is the main method, and each molecule has the spin that is lowest in it. Open shells are unrestricted, and so is a singlet saddle, pair's complex or molecule with a partly filled d shell, where ωB97X-D3(BJ) finds that lower. Those states were tested for stability only in that functional, from which the others start. The d⁰ molecules of Cr, Ru and Os were tested too, unless a doubt says otherwise, but are taken as open shells only where all four functionals prefer that by 8 kJ/mol or more, since exact exchange favours it. Other singlet molecules are restricted and untested. r²SCAN has no exact exchange, and usually puts barriers too low. Spin–orbit coupling is left out, but for the levels of free O, OH and halogen atoms, which are from separate first-order PBE0 runs in our DFT code.", "CCSD(T)": "On restricted Hartree–Fock orbitals with a frozen core, in def2-TZVPP, plus MP2's change on going to def2-QZVPP. It isn't extrapolated to a complete basis. Transition metals' outer s and p shells, and the d shells of Ga to Br and In to I, are correlated in these valence bases with no counterpoise correction, which overbinds their saddles and complexes (by up to 26 kJ/mol, or 39%, in a few tests in MP2).", "thermal_terms": "Ideal gases at 1 bar, of rigid rotors with unscaled harmonic vibrations, each in one conformer. The entropy of modes under about 100 cm⁻¹ is damped by Grimme's formula. All the methods share these terms.", "rates": "Transition-state theory from the free reactants over each saddle, with Eckart's tunnelling. That is in series with their meeting, as hard spheres 5 Å across, and with the products' parting, by detailed balance with such a meeting (or for a single product, with its falling apart at kT/h). They're forward rates, in the limit of high pressure, with any complex in a steady state. An error of 10 kJ/mol changes one eightfold at 300 °C. The shared entropies' error can be tenfold too, and isn't in the spread."}, "known_errors": ["Against measurements on small molecules, ωB97M-V missed three of our five marks. Its reaction enthalpies are off by 7 kJ/mol on average (8%) in 27 cases with no transition metal, which passed, and by 20 (24%) in 14 with one, which missed. Its 16 rates of abstraction are off threefold on average, which passed. Its 12 other rates are off twentyfold, and their changes between like cases by 106%, which missed. The worst are its only two of transition metals: Ti(NMe2)4 with NH3 is ten million times too slow, for no known reason, and Fe(CO)4 with H2, which changes spin, 20,000 times too fast. Its 20 activation energies are off by 7 kJ/mol (42%), which missed. In that order CCSD(T), which lacks that Ti case, is off by 6%, 16%, elevenfold, eightfold and 21%. Four more cases have no calculated rate. Nearly all the rates are of silanes and germanes, and none is of Mo, W, Ru, Rh or Ir, nor of an exchange between centres, a silylation, an addition to an oxo or a transfer of O.", "In 47 random cases with a rate, most of them small, a separate search from other random starts gave one over ten times higher in 1 (2%), by 300,000 times, and over ten times lower in 2.", "DFT refines only the potential's lowest saddle for a stage, unless that fails. "], "molecules": {"SiH3N(CH3)2": {"spin": "singlet", "reacting_bonds": ["Si–H 1.49 Å, order 0.95"], "charges_e": ["Si +0.34"], "dipole_D": 1.06, "symmetry_number": 1}, "Al(C2H5)3": {"spin": "singlet", "reacting_bonds": ["Al–C 1.96 Å, order 1.03"], "charges_e": ["Al +0.57"], "dipole_D": 0.0, "symmetry_number": 3}, "SiH2(CH2CH3)(N(CH3)2)": {"spin": "singlet", "reacting_bonds": ["Si–C 1.87 Å, order 1.07"], "charges_e": ["Si +0.35"], "dipole_D": 0.84, "symmetry_number": 1}, "AlH(C2H5)2": {"spin": "singlet", "reacting_bonds": ["Al–H 1.60 Å, order 0.95"], "charges_e": ["Al +0.54"], "dipole_D": 0.71, "symmetry_number": 1}}, "reaction_enthalpy_at_298_K_kJ_mol": {"ωB97M-V": -11.6, "PW6B95-D3(BJ)": -10.4, "PBE0-D3(BJ)": -11.0, "r²SCAN-D4": -9.9, "CCSD(T)": -10.2, "range": "1.7 kJ/mol, 16% of their mean size", "signs": "agree"}, "of_which_zero_point_kJ_mol": 0.3, "reaction_entropy_at_298_K_J_mol_K": 3.2, "ωB97M-V_reaction_free_energy_at_1_bar_kJ_mol": {"100 °C": -13.0, "200 °C": -13.6, "300 °C": -14.3, "400 °C": -15.0}, "paths": [{"whole_spin": "singlet", "tries": 224, "path": "The lowest found. A lower one may exist.", "stages": [{"saddle_between": "the reactants' complex and the products' complex, by descents on the potential, whose saddle is like this one", "imaginary_mode_cm-1": "141i", "enthalpy_over_the_free_reactants_at_298_K_kJ_mol": {"ωB97M-V": 43.5, "PW6B95-D3(BJ)": 29.6, "PBE0-D3(BJ)": 28.0, "r²SCAN-D4": 30.2, "range": "15.5 kJ/mol, 47% of their mean size", "signs": "agree"}, "of_which_zero_point_kJ_mol": 14.9, "entropy_at_298_K_J_mol_K": -215.2, "parting": ["Si–H 1.64 Å, order 0.45", "Al–C 2.08 Å, order 0.63"], "forming": ["Si–C 2.30 Å, order 0.45", "Al–H 1.69 Å, order 0.42"], "other_bonds_between_the_two": ["Si–Al 2.61 Å, order 0.28"], "charge_on_the_first_reactants_atoms_e": -0.02, "structure_Å": "C 0.00 0.00 0.00; H 0.62 0.31 0.86; H -0.83 -0.62 0.37; H 0.63 -0.64 -0.65; N -0.51 1.16 -0.71; C 0.55 2.03 -1.17; H 1.18 1.55 -1.94; H 0.14 2.95 -1.60; H 1.22 2.32 -0.33; Si -2.19 1.36 -1.05; H -1.80 2.93 -1.32; H -2.65 0.15 -0.31; H -2.68 1.20 -2.45; Al -3.03 3.77 -0.51; C -2.30 4.47 1.17; H -1.86 5.47 0.97; H -3.14 4.67 1.86; C -1.26 3.57 1.85; H -0.92 3.97 2.82; H -0.36 3.44 1.22; H -1.65 2.56 2.03; C -3.87 4.84 -1.93; H -3.17 5.63 -2.24; H -4.73 5.38 -1.49; C -4.32 4.02 -3.15; H -5.04 3.23 -2.87; H -4.81 4.64 -3.92; H -3.47 3.51 -3.63; C -4.17 2.07 -0.12; H -4.93 2.88 -0.26; H -4.55 1.33 -0.84; C -4.29 1.58 1.32; H -5.30 1.20 1.54; H -3.58 0.76 1.52; H -4.07 2.38 2.04"}], "lowest_complexes_found": [{"what": "the products' complex", "enthalpy_over_the_free_reactants_at_298_K_kJ_mol": {"ωB97M-V": -117.0, "PW6B95-D3(BJ)": -114.1, "PBE0-D3(BJ)": -113.4, "r²SCAN-D4": -112.5, "range": "4.5 kJ/mol, 4% of their mean size", "signs": "agree"}, "entropy_at_298_K_J_mol_K": -208.1, "parting": ["Si–H 4.34 Å, order 0.00", "Al–C 3.64 Å, order 0.00"], "forming": ["Si–C 1.86 Å, order 1.10", "Al–H 1.61 Å, order 0.97"], "other_bonds_between_the_two": ["N–Al 2.06 Å, order 0.47"], "charge_on_the_first_reactants_atoms_e": 0.13}, {"what": "the reactants' complex", "enthalpy_over_the_free_reactants_at_298_K_kJ_mol": {"ωB97M-V": -93.7, "PW6B95-D3(BJ)": -90.9, "PBE0-D3(BJ)": -88.9, "r²SCAN-D4": -89.3, "range": "4.8 kJ/mol, 5% of their mean size", "signs": "agree"}, "entropy_at_298_K_J_mol_K": -203.4, "parting": ["Si–H 1.48 Å, order 0.95", "Al–C 1.99 Å, order 1.03"], "forming": ["Si–C 3.41 Å, order 0.00", "Al–H 3.29 Å, order 0.00"], "other_bonds_between_the_two": ["N–Al 2.08 Å, order 0.43"], "charge_on_the_first_reactants_atoms_e": 0.31}]}], "rates": {"°C": [100, 200, 300, 400], "log10_rate_constant_cm3_per_molecule_and_s": {"ωB97M-V": [-23.7, -22.2, -21.2, -20.5], "PW6B95-D3(BJ)": [-21.8, -20.7, -20.0, -19.4], "PBE0-D3(BJ)": [-21.5, -20.5, -19.8, -19.3], "r²SCAN-D4": [-21.8, -20.8, -20.0, -19.5], "range": [2.2, 1.7, 1.4, 1.2]}, "ωB97M-V_log10_chance_per_collision": [-14.2, -12.8, -11.8, -11.1], "ωB97M-V_limited_at_300_°C_by": "a saddle", "ωB97M-V_tunnelling_factor_at_the_highest_saddle": [1.0, 1.0, 1.0, 1.0]}, "run_times": ["search over shapes, conformers and spins, with the learned potential OrbMol-v2, 4 runs (13 to 22 atoms): 20 to 98 s each on 4 vCPUs (AMD EPYC).", "ωB97X-D3(BJ) relaxations and vibrations, and single points in four functionals, in PySCF, 2 runs (13 to 16 atoms): 245 to 481 s each on 4 vCPUs (AMD EPYC, Intel Xeon).", "ωB97X-D3(BJ) relaxations and vibrations, and single points in four functionals, in PySCF, 2 runs (19 to 22 atoms): 581 to 856 s each on 8 vCPUs (AMD EPYC).", "search for a reaction's path, with the learned potential OrbMol-v2, 2 runs (35 atoms): 1,007 to 1,647 s each on 16 vCPUs (AMD EPYC, Intel Xeon).", "ωB97X-D3(BJ) saddle search and vibrations, and single points in four functionals, in PySCF (35 atoms): 2,609 s on 16 vCPUs (AMD EPYC).", "ωB97X-D3(BJ) relaxation of a complex, its vibrations, and single points in four functionals, in PySCF, 2 runs (35 atoms): 2,782 to 3,003 s each on 16 vCPUs (AMD EPYC, Intel Xeon).", "CCSD(T) in a triple-zeta basis, and MP2 in that and a quadruple-zeta one, in PySCF (13 atoms): 349 s on 8 vCPUs (AMD EPYC).", "CCSD(T) in a triple-zeta basis, and MP2 in that and a quadruple-zeta one, in PySCF (22 atoms): 1,993 s on 32 vCPUs (AMD EPYC).", "CCSD(T) in a triple-zeta basis, and MP2 in that and a quadruple-zeta one, in PySCF, 2 runs (16 to 19 atoms): 647 to 1,833 s each on 16 vCPUs (AMD EPYC)."]}